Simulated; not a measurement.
{"series": "Wet etching by HO₂⁻, as an oxidant, with no further water molecules: Si–SiH₃, with OH or SiH₃ on the centre", "what_changes": "the number of SiH₃ groups on the centre", "about": "These values are gathered from the members' own records, and the series may have further members that aren't given here. A pair of members is compared in the methods that have both. The methods disagree on it if two put it in opposite orders, each by more than any stated margin, and it's otherwise too close to tell if one is within that margin. Signs are counted likewise. A percentage is null where the mean size is within the margin. Agreement between methods doesn't show that they're right.", "quantities": [{"quantity": "the free-energy barrier at 25 °C, in kJ/mol, as the largest rise from the separate reactants, their complex or an intermediate", "methods_and_checks": ["Each cluster is a free molecule, whose name gives the bond that breaks after a dash, or as atoms 1 and 2 of its SMILES, and one step's rate isn't a film's etch rate. The functionals' values are def2-TZVPD single points by PySCF 2.15.1, in SMD water unless another continuum is named, on B3LYP-D4's structures, which a learned potential proposed, and with B3LYP-D4's vibrations. Any CCSD(T) is Psi4 1.11's DLPNO, with MP2's correction to the basis limit and ωB97M-V's solvation. The separate reactants are the cluster alone, and the etchant with its waters, each at 1 mol/L but for water, which is pure. Every method's barrier is along the path whose top is the lowest found by ωB97M-V, though it may start from a minimum beside that path, and every method's highest free energy is on that same path, which needn't be the lowest by the other methods. These calculations missed their check against measurements. ωB97M-V's barriers are 13 kJ/mol (17%) off on average for molecules in water, and order 49 of 53 clearly different pairs rightly, but its differences are about as far off as the measured ones are large. Against films' etch rates it's 27 kJ/mol (30%) off for Si, Ge and their compounds, and 44 (54%) too low for metals' oxides. It orders only 24 of 35 clear pairs of films rightly, and wrongly makes nitride faster than silica in dilute HF, and Ge slower than Si in H₂O₂.", "The continuum alone hydrates a small ion too weakly, so with few waters the separate reactants lie too high, by tens of kJ/mol where there are none, and the levels above them are too low. The barrier can still be much higher, with so little water to carry a proton or hydrate the group that leaves.", "In our oxidations by peroxides, ωB97M-V is on average 14 kJ/mol (about 12% of the barrier) above CCSD(T) at 100 highest saddles whose O–O is over 1.7 Å, by up to 49, but on average level with it at 292 shorter ones. So a barrier with a long O–O is probably too high, and its choice between two mechanisms with unlike O–O lengths is unreliable.", "The products' complex is the lowest oxidised form that was found, which may lie further steps beyond the last saddle."], "members": [{"member": "Si(OH)₃–SiH₃", "note": "Oxidation in several steps.", "ωB97M-V": 30.8, "PBE0-D3(BJ)": 37.9, "r²SCAN-D4": 34.7, "LC-ωPBE-D3(BJ)": 44.3, "CCSD(T)": 34.5, "ωB97M-V in C-PCM": 30.2}, {"member": "Si(SiH₃)(OH)₂–SiH₃", "note": "Oxidation in several steps.", "ωB97M-V": 24.9, "PBE0-D3(BJ)": 34.2, "r²SCAN-D4": 31.3, "LC-ωPBE-D3(BJ)": 30.4, "CCSD(T)": 30.3, "ωB97M-V in C-PCM": 23.6}, {"member": "Si(SiH₃)₂(OH)–SiH₃", "note": "Oxidation in several steps.", "ωB97M-V": 38.2, "PBE0-D3(BJ)": 50.0, "r²SCAN-D4": 46.4, "LC-ωPBE-D3(BJ)": 44.7, "CCSD(T)": 43.0, "ωB97M-V in C-PCM": 42.6}], "agreement": {"margin": 4.0, "all methods": {"on_each_member's_sign": {"agree": 3, "disagree": 0}, "on_each_pair's_order": {"agree": 1, "disagree": 0, "too_close_to_tell": 2}}, "PBE0-D3(BJ) against ωB97M-V": {"on_each_member's_sign": {"agree": 3, "disagree": 0}, "on_each_pair's_order": {"agree": 2, "disagree": 0, "too_close_to_tell": 1}, "mean_difference": 9.4, "mean_absolute_difference_as_percent_of_the_mean_size": 30.0, "mean_absolute_difference_in_changes_between_members_as_percent_of_their_mean_size": 35.3}, "r²SCAN-D4 against ωB97M-V": {"on_each_member's_sign": {"agree": 3, "disagree": 0}, "on_each_pair's_order": {"agree": 2, "disagree": 0, "too_close_to_tell": 1}, "mean_difference": 6.17, "mean_absolute_difference_as_percent_of_the_mean_size": 19.7, "mean_absolute_difference_in_changes_between_members_as_percent_of_their_mean_size": 32.3}, "LC-ωPBE-D3(BJ) against ωB97M-V": {"on_each_member's_sign": {"agree": 3, "disagree": 0}, "on_each_pair's_order": {"agree": 2, "disagree": 0, "too_close_to_tell": 1}, "mean_difference": 8.5, "mean_absolute_difference_as_percent_of_the_mean_size": 27.2, "mean_absolute_difference_in_changes_between_members_as_percent_of_their_mean_size": 60.2}, "CCSD(T) against ωB97M-V": {"on_each_member's_sign": {"agree": 3, "disagree": 0}, "on_each_pair's_order": {"agree": 3, "disagree": 0}, "mean_difference": 4.63, "mean_absolute_difference_as_percent_of_the_mean_size": 14.8, "mean_absolute_difference_in_changes_between_members_as_percent_of_their_mean_size": 12.8}, "ωB97M-V in C-PCM against ωB97M-V": {"on_each_member's_sign": {"agree": 3, "disagree": 0}, "on_each_pair's_order": {"agree": 3, "disagree": 0}, "mean_difference": 0.833, "mean_absolute_difference_as_percent_of_the_mean_size": 6.7, "mean_absolute_difference_in_changes_between_members_as_percent_of_their_mean_size": 42.9}}}, {"quantity": "the path's highest free energy above the separate reactants at 25 °C, in kJ/mol", "methods_and_checks": ["Each cluster is a free molecule, whose name gives the bond that breaks after a dash, or as atoms 1 and 2 of its SMILES, and one step's rate isn't a film's etch rate. The functionals' values are def2-TZVPD single points by PySCF 2.15.1, in SMD water unless another continuum is named, on B3LYP-D4's structures, which a learned potential proposed, and with B3LYP-D4's vibrations. Any CCSD(T) is Psi4 1.11's DLPNO, with MP2's correction to the basis limit and ωB97M-V's solvation. The separate reactants are the cluster alone, and the etchant with its waters, each at 1 mol/L but for water, which is pure. Every method's barrier is along the path whose top is the lowest found by ωB97M-V, though it may start from a minimum beside that path, and every method's highest free energy is on that same path, which needn't be the lowest by the other methods. These calculations missed their check against measurements. ωB97M-V's barriers are 13 kJ/mol (17%) off on average for molecules in water, and order 49 of 53 clearly different pairs rightly, but its differences are about as far off as the measured ones are large. Against films' etch rates it's 27 kJ/mol (30%) off for Si, Ge and their compounds, and 44 (54%) too low for metals' oxides. It orders only 24 of 35 clear pairs of films rightly, and wrongly makes nitride faster than silica in dilute HF, and Ge slower than Si in H₂O₂.", "The continuum alone hydrates a small ion too weakly, so with few waters the separate reactants lie too high, by tens of kJ/mol where there are none, and the levels above them are too low. The barrier can still be much higher, with so little water to carry a proton or hydrate the group that leaves.", "In our oxidations by peroxides, ωB97M-V is on average 14 kJ/mol (about 12% of the barrier) above CCSD(T) at 100 highest saddles whose O–O is over 1.7 Å, by up to 49, but on average level with it at 292 shorter ones. So a barrier with a long O–O is probably too high, and its choice between two mechanisms with unlike O–O lengths is unreliable.", "The products' complex is the lowest oxidised form that was found, which may lie further steps beyond the last saddle."], "members": [{"member": "Si(OH)₃–SiH₃", "ωB97M-V": 0.7, "PBE0-D3(BJ)": 1.1, "r²SCAN-D4": -7.6, "LC-ωPBE-D3(BJ)": 16.2, "CCSD(T)": 3.2, "ωB97M-V in C-PCM": -21.4}, {"member": "Si(SiH₃)(OH)₂–SiH₃", "ωB97M-V": -2.2, "PBE0-D3(BJ)": -0.2, "r²SCAN-D4": -9.6, "LC-ωPBE-D3(BJ)": 5.8, "CCSD(T)": 2.0, "ωB97M-V in C-PCM": -26.1}, {"member": "Si(SiH₃)₂(OH)–SiH₃", "ωB97M-V": 9.3, "PBE0-D3(BJ)": 13.3, "r²SCAN-D4": 3.5, "LC-ωPBE-D3(BJ)": 17.2, "CCSD(T)": 11.9, "ωB97M-V in C-PCM": -7.2}], "agreement": {"margin": 4.0, "all methods": {"on_each_member's_sign": {"agree": 0, "disagree": 3}, "on_each_pair's_order": {"agree": 1, "disagree": 0, "too_close_to_tell": 2}}, "PBE0-D3(BJ) against ωB97M-V": {"on_each_member's_sign": {"agree": 1, "disagree": 0, "too_close_to_tell": 2}, "on_each_pair's_order": {"agree": 2, "disagree": 0, "too_close_to_tell": 1}, "mean_difference": 2.13, "mean_absolute_difference_as_percent_of_the_mean_size": 52.5, "mean_absolute_difference_in_changes_between_members_as_percent_of_their_mean_size": 31.3}, "r²SCAN-D4 against ωB97M-V": {"on_each_member's_sign": {"agree": 0, "disagree": 0, "too_close_to_tell": 3}, "on_each_pair's_order": {"agree": 2, "disagree": 0, "too_close_to_tell": 1}, "mean_difference": -7.17, "mean_absolute_difference_as_percent_of_the_mean_size": 176.2, "mean_absolute_difference_in_changes_between_members_as_percent_of_their_mean_size": 21.7}, "LC-ωPBE-D3(BJ) against ωB97M-V": {"on_each_member's_sign": {"agree": 1, "disagree": 0, "too_close_to_tell": 2}, "on_each_pair's_order": {"agree": 1, "disagree": 0, "too_close_to_tell": 2}, "mean_difference": 10.5, "mean_absolute_difference_as_percent_of_the_mean_size": 257.4, "mean_absolute_difference_in_changes_between_members_as_percent_of_their_mean_size": 66.1}, "CCSD(T) against ωB97M-V": {"on_each_member's_sign": {"agree": 1, "disagree": 0, "too_close_to_tell": 2}, "on_each_pair's_order": {"agree": 2, "disagree": 0, "too_close_to_tell": 1}, "mean_difference": 3.1, "mean_absolute_difference_as_percent_of_the_mean_size": 76.2, "mean_absolute_difference_in_changes_between_members_as_percent_of_their_mean_size": 14.8}, "ωB97M-V in C-PCM against ωB97M-V": {"on_each_member's_sign": {"agree": 0, "disagree": 1, "too_close_to_tell": 2}, "on_each_pair's_order": {"agree": 2, "disagree": 0, "too_close_to_tell": 1}, "mean_difference": -20.8, "mean_absolute_difference_as_percent_of_the_mean_size": 512.3, "mean_absolute_difference_in_changes_between_members_as_percent_of_their_mean_size": 64.3}}}]}